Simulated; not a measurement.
{"material": "Fm-3m Ir(100) on P4₂/mnm FeGa₃(001)", "family": "metals on semiconductors and insulators", "design": {"substrate": "FeGa3", "film": "Ir", "fit": 1}, "method": "One abrupt interface between two stoichiometric slabs in vacuum, at 0 K, with the film strained to the substrate. Indices are on the axes of each space group's standard setting. Each crystal was relaxed beforehand in r²SCAN+rVV10 in VASP. The learned potential PET-MAD ranked its faces and endings, and with D3 chose the arrangement, and but for magnetic metals and some other magnets set the film's thinning and inner displacements and each slab's far face, which DFT holds as they are. r²SCAN+rVV10 in our DFT code (PAW, 480 eV, dipole correction) relaxed up to 6 Å on each side of the interface, and the same atoms of each slab alone, for up to three pairs of endings. The values are those of the pair with the highest work of separation less the cost of its two cuts, which is the potential's less what the bare slabs gain in DFT. Band edges are those of the unstrained bulk crystals in HSE06, plus any spin–orbit shift from r²SCAN in VASP, lined up by the atoms' potentials in each slab's middle, and followed to the interface along any field there.", "check_against_measurements": {"summary": "The barriers were compared with published measurements on 249 pairs, whatever face was measured and with a pair's two barriers related by its measured gap, and were 0.45 eV off for electrons and 0.53 for holes (root mean square), with the largest misses on wide gaps. Their differences between two substrates under one metal beat predicting none, though for electrons only narrowly without the gaps of over 5 eV, but those between two metals on one substrate didn't: they were 0.44 eV off against 0.38, though 70% of those measured at 0.2 eV or more had the right sign. The works were compared with those of 62 pairs, mostly from liquid drops on ceramics or glass and then raised by 28% (the median by which the solid metals' calculated surface energies exceed their liquids' measured surface tensions), and were 0.76 J/m² too high on average, most of all on nitrides, SiC and diamond, and their differences were worse than predicting none (1.04 against 0.54 J/m²). The dipole is unchecked. Where two metals' barriers were calculated to differ by 0.65 eV or more, the measured difference was typically a third of that, so a ranking of metals is the calculation's, and may not hold in real contacts. The 25 electron barriers that were calculated at 0.6 eV or less, with 1.5 eV or more for holes, were 0.5 eV too low on average. About a fifth of the library was added after this comparison: most of its magnets, ordered alloys and semimetals, every crystal of over 24 atoms, and those with Pr, Nd or a noble gas. Eleven electron barriers with those metals, seven of them Cr's, were then 0.77 eV off, or 0.43 without Cr on BN, which was 2.2 eV too low. Three more were stopped unfinished.", "properties": {"electron barrier": {"bar": "missed, with an error in a change of substrate of 0.63 eV, against a bar of 0.40 and 1.31 for predicting no change", "least_change_taken_as_resolved": "0.65 eV"}, "hole barrier": {"bar": "missed, with an error in a change of substrate of 0.80 eV, against a bar of 0.40 and 1.71 for predicting no change", "least_change_taken_as_resolved": "0.8 eV"}}, "failed": {"a barrier's change between two metals on one substrate": "an error of 0.44 eV, against a bar of 0.40 and 0.38 for predicting no change", "work of separation": "an error in a change of 1.04 J/m², against a bar of 0.45 and 0.54 for predicting no change"}}, "known_limit": "Against measurements of liquid metals on crystals with a gap, this method's works of separation did worse than predicting no change. They are those of ideal, clean faces, and can be many times the measured ones, above all on diamond, SiC and nitrides.", "warnings": ["Nothing tests how far the two crystals would react in time, or whether this interface could be grown. Other faces, endings or oxygen contents can give very different values."], "caution": "Some of these results are doubtful; see the notes after them.", "substrate": {"formula": "FeGa3", "space_group": "P4_2/mnm", "lattice_lengths_A": [6.168, 6.168, 6.461], "face": "(001)", "cells_in_the_ending": 1, "outer_planes_before_relaxing": "Ga₂, Fe₂Ga₂ at 1.7 Å (the cut goes through a plane of Ga₄, and leaves it partly filled, with Ga₂)", "on_the_relaxed_bare_face": "each element's outermost atom lies at a depth of 0.0 Å for Ga and 1.3 Å for Fe", "hse06_gap_eV": 0.92, "r2scan_rvv10_gap_without_spin_orbit_coupling_eV": 0.58, "spin_orbit_coupling_included": true, "bare_ionisation_energy_eV": 4.7, "bare_electron_affinity_eV": 3.78}, "film": {"formula": "Ir", "space_group": "Fm-3m", "lattice_lengths_A": [3.833, 3.833, 3.833], "face": "(100)", "cells_in_the_ending": 1, "outer_planes_before_relaxing": "Ir, Ir at 1.9 Å", "note": "The lattice lengths are the unstrained crystal's, and the bare levels the strained film's.", "bare_work_function_eV": 5.72}, "fit": "5 cells of Ir(100) on 1 of FeGa₃(001), with [031] along [100], in 38.0 Å² and 91 atoms; the film is strained by +1.8% and +1.8% in the plane and −1.2% along its normal", "values": {"electron_barrier_eV": 0.58, "hole_barrier_eV": 0.34, "work_of_separation_J_per_m2": 4.57, "shortest_distance_across_A": 2.46, "interface_dipole_eV": 1.37}, "standard_errors": {}, "definitions": {"electron_barrier_eV": "The substrate's conduction edge less the Fermi level.", "hole_barrier_eV": "The Fermi level less the substrate's valence edge.", "work_of_separation_J_per_m2": "The energy to part the interface into two relaxed slabs, with the film still strained.", "shortest_distance_across_A": "The shortest distance between an atom of the substrate and one of the film.", "interface_dipole_eV": "How far joining raises the film's levels against the substrate's, from where a common vacuum level puts them."}, "search": ["the learned potential PET-MAD, with D3's dispersion, relaxed 30 placings of 2 pairs of endings, and has a work of separation of 4.50 J/m² for this one", "FeGa₃ ends, before relaxing and in one cell of its face, in Ga₂, Fe₂Ga₂ at 1.7 Å (the cut goes through a plane of Ga₄, and leaves it partly filled, with Ga₂)"], "other_endings": ["in the same DFT with FeGa₃ ending in another arrangement of the same planes, which ranks 0.32 J/m² behind: electron barrier 0.36 eV, hole barrier 0.57 eV, dipole +1.48 eV and work of separation 4.28 J/m², with a bare ionisation energy of 4.81 eV for FeGa₃ and Ir–Ga nearest across (its joined cell's furthest atom, of Ga, moved 0.84 Å; less sure, for states deep in a bare slab's gap)"], "bonding": "shortest distance across 2.46 Å (Ir–Ga, the film's atom first); contacts within 1.17 times their covalent radii and 0.7 Å of both atoms' shortest: Ir–Ga 36.8 per nm² at 2.46–2.82 Å, Ir–Fe 7.9 per nm² at 2.52–3.11 Å", "structure": {"cell_A": [[6.168, 0.0, 0.0], [0.0, 6.168, 0.0], [0.0, 0.0, 48.0]], "symbols": "Ga Ga Fe Fe Ga Ga Ga Ga Ga Ga Fe Fe Ga Ga Ga Ga Ga Ga Fe Fe Ga Ga Ga Ga Ga Ga Fe Fe Ga Ga Ga Ga Ga Ga Fe Fe Ga Ga Ga Ga Ga Ga Fe Fe Ga Ga Ga Ga Ga Ga Fe Fe Ga Ga Ga Ga Ir Ir Ir Ir Ir Ir Ir Ir Ir Ir Ir Ir Ir Ir Ir Ir Ir Ir Ir Ir Ir Ir Ir Ir Ir Ir Ir Ir Ir Ir Ir Ir Ir Ir Ir", "substrate_atoms": 56, "positions_from_the_learned_potential_A": [[4.3, 3.47, 6.85], [5.2, 1.05, 6.75], [5.19, 5.21, 8.07], [0.89, 0.9, 8.21], [0.48, 3.2, 7.93], [3.0, 6.12, 7.89], [0.97, 5.2, 9.65], [5.19, 0.99, 9.66], [4.06, 4.05, 9.78], [2.16, 2.09, 9.78], [4.05, 2.12, 11.35], [2.13, 4.04, 11.36], [0.0, 3.09, 11.32], [3.09, 6.16, 11.33], [2.13, 2.13, 12.88], [4.04, 4.04, 12.88], [5.21, 0.96, 13.05], [0.96, 5.21, 13.05], [5.2, 5.2, 14.58], [0.97, 0.97, 14.58], [0.0, 3.08, 14.58], [3.08, 0.0, 14.58], [0.96, 5.21, 16.11], [5.21, 0.96, 16.11], [4.04, 4.04, 16.28], [2.13, 2.13, 16.28], [4.05, 2.12, 17.81], [2.12, 4.05, 17.81], [0.0, 3.08, 17.81], [3.08, 0.0, 17.81], [2.13, 2.13, 19.34], [4.04, 4.04, 19.34], [5.21, 0.96, 19.51], [0.96, 5.21, 19.51], [5.2, 5.2, 21.04], [0.97, 0.97, 21.04], [0.0, 3.08, 21.04], [3.08, 0.0, 21.04], [0.96, 5.21, 22.57], [5.21, 0.96, 22.57], [4.04, 4.04, 22.74], [2.13, 2.13, 22.74], [4.06, 2.12, 24.28], [2.11, 4.04, 24.26], [0.0, 3.1, 24.33], [3.08, 6.16, 24.33], [2.1, 2.09, 25.79], [4.06, 4.04, 25.83], [5.28, 0.94, 25.9], [0.94, 5.16, 25.99], [5.18, 5.25, 27.52], [1.04, 0.95, 27.54], [0.36, 3.53, 28.15], [2.86, 5.55, 27.86], [5.08, 1.28, 28.47], [2.71, 2.52, 28.34], [2.08, 4.39, 41.25], [1.46, 0.08, 39.46], [2.07, 4.39, 37.56], [1.45, 0.07, 35.65], [2.08, 4.39, 33.75], [1.43, 0.05, 31.9], [2.06, 4.39, 30.0], [3.31, 0.69, 41.25], [2.69, 2.54, 39.46], [3.3, 0.69, 37.56], [2.69, 2.54, 35.65], [3.3, 0.7, 33.76], [2.7, 2.55, 31.86], [3.23, 0.64, 30.03], [5.78, 5.63, 41.25], [5.16, 1.31, 39.46], [5.77, 5.62, 37.56], [5.15, 1.31, 35.65], [5.76, 5.63, 33.76], [5.13, 1.3, 31.83], [5.84, 5.6, 29.97], [0.84, 1.93, 41.25], [0.22, 3.78, 39.46], [0.84, 1.92, 37.56], [0.22, 3.77, 35.65], [0.83, 1.92, 33.75], [0.21, 3.76, 31.86], [0.85, 1.9, 30.06], [4.54, 3.16, 41.25], [3.92, 5.01, 39.46], [4.54, 3.16, 37.56], [3.92, 5.01, 35.65], [4.54, 3.15, 33.74], [3.95, 4.99, 31.86], [4.54, 3.28, 29.81]], "relaxed_positions_A": [[4.3, 3.47, 6.85], [5.2, 1.05, 6.75], [5.19, 5.21, 8.07], [0.89, 0.9, 8.21], [0.48, 3.2, 7.93], [3.0, 6.12, 7.89], [0.97, 5.2, 9.65], [5.19, 0.99, 9.66], [4.06, 4.05, 9.78], [2.16, 2.09, 9.78], [4.05, 2.12, 11.35], [2.13, 4.04, 11.36], [0.0, 3.09, 11.32], [3.09, 6.16, 11.33], [2.13, 2.13, 12.88], [4.04, 4.04, 12.88], [5.21, 0.96, 13.05], [0.96, 5.21, 13.05], [5.2, 5.2, 14.58], [0.97, 0.97, 14.58], [0.0, 3.08, 14.58], [3.08, 0.0, 14.58], [0.96, 5.21, 16.11], [5.21, 0.96, 16.11], [4.04, 4.04, 16.28], [2.13, 2.13, 16.28], [4.05, 2.12, 17.81], [2.12, 4.05, 17.81], [0.0, 3.08, 17.81], [3.08, 0.0, 17.81], [2.13, 2.13, 19.34], [4.04, 4.04, 19.34], [5.21, 0.96, 19.51], [0.96, 5.21, 19.51], [5.2, 5.2, 21.04], [0.97, 0.97, 21.04], [0.0, 3.08, 21.04], [3.08, 0.0, 21.04], [0.96, 5.21, 22.57], [5.21, 0.96, 22.57], [4.04, 4.04, 22.74], [2.13, 2.13, 22.74], [4.07, 2.12, 24.28], [2.11, 4.05, 24.26], [0.0, 3.1, 24.32], [3.08, 6.17, 24.33], [2.13, 2.11, 25.77], [4.06, 4.07, 25.81], [5.28, 0.96, 25.9], [0.92, 5.15, 26.01], [5.15, 5.25, 27.58], [1.03, 0.97, 27.49], [0.33, 3.52, 28.18], [2.83, 5.56, 27.82], [5.09, 1.27, 28.46], [2.7, 2.48, 28.34], [2.08, 4.36, 41.24], [1.46, 0.04, 39.46], [2.08, 4.36, 37.55], [1.46, 0.04, 35.64], [2.08, 4.36, 33.75], [1.46, 0.02, 31.89], [2.06, 4.36, 30.0], [3.32, 0.66, 41.24], [2.7, 2.51, 39.46], [3.31, 0.66, 37.55], [2.69, 2.51, 35.64], [3.31, 0.66, 33.76], [2.69, 2.51, 31.87], [3.26, 0.61, 30.02], [5.78, 5.59, 41.24], [5.16, 1.28, 39.46], [5.78, 5.59, 37.55], [5.16, 1.27, 35.64], [5.77, 5.6, 33.75], [5.15, 1.27, 31.86], [5.82, 5.57, 29.99], [0.85, 1.89, 41.24], [0.23, 3.74, 39.46], [0.84, 1.89, 37.55], [0.22, 3.74, 35.64], [0.84, 1.89, 33.75], [0.21, 3.74, 31.88], [0.85, 1.86, 30.04], [4.55, 3.13, 41.24], [3.93, 4.98, 39.46], [4.54, 3.12, 37.55], [3.93, 4.97, 35.64], [4.55, 3.11, 33.75], [3.94, 4.95, 31.86], [4.53, 3.22, 29.86]], "largest_force_eV_per_A": 0.055}, "notes_on_the_results": {"warnings": ["Alone, the slab of FeGa₃ has states deep in its gap, as a face that isn't fully reconstructed does. Its bare levels, the dipole and the work may therefore be far from a real surface's, and so may the line-up where the crystals hardly bond."]}, "run_times": ["structure search with the learned potential PET-MAD and D3 (91 atoms): 116 s on 16 vCPUs (AMD EPYC).", "r²SCAN+rVV10 potentials and edges of a bulk crystal in our DFT code (16 atoms): 7 s on 16 vCPUs (AMD EPYC).", "HSE06 band edges of a bulk crystal in our DFT code (16 atoms): 9 s on 60 vCPUs (AMD EPYC).", "r²SCAN+rVV10 relaxation of a slab in our DFT code, 5 runs (35 to 91 atoms): 30 to 605 s each on 16 vCPUs (AMD EPYC, Intel Xeon).", "r²SCAN+rVV10 single point of a slab in our DFT code, 5 runs (35 to 91 atoms): 33 to 438 s each on 16 vCPUs (Intel Xeon)."]}